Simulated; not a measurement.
{"reaction": "Co(iPr-amd)2 + OH → Co(CH3CH(CH2)NC(CH3)NCH(CH3)CH3)(iPr-amd) + H2O", "what": "Abstraction in the gas: OH takes H from C.", "abbreviations": {"iPr-amd": "N,N'-diisopropylacetamidinate, C8H17N2"}, "about": "One reaction of two uncharged molecules in the gas. The first is a precursor for atomic layer or chemical vapour deposition, a fragment of one or the product of its earlier exchanges, and the other a co-reactant, etchant, by-product or radical that it may meet. Such reactions run where doses overlap, and are only analogues of those on a surface. The reaction was listed by rule, so the same pair may react faster in another way, and its molecules may never have been made. Each is taken as a monomer, though some, such as BH3 and many of Al's, dimerise. Formulas show which atoms are joined, and no multiple bonds.", "method": {"program": "PySCF 2.15.1, in Gaussian basis sets with density fitting. Elements beyond Kr have scalar-relativistic core potentials, and lighter ones no relativity.", "search": "The learned potential OrbMol-v2 searched each molecule's shapes, conformers and spins. It sought the path from random guesses with the bonds half made, and by drawing the free molecules together, and followed each saddle down on both sides. Isomers of one complex are taken to interconvert freely.", "structures": "The lowest few forms of each molecule and the lowest path's saddles were relaxed in ωB97X-D3(BJ), in def2-TZVP with def2-SVP on C and H. So were that path's intermediates, and the reactants' complex and the deepest one where the potential binds them by over 34 kJ/mol, in one whole spin. That functional also gave the harmonic vibrations (by finite differences), the dipoles, the Mayer bond orders and the Hirshfeld charges, whose free atoms are spherical, spin-restricted Hartree–Fock ones."}, "no_result": "Co(CH3CH(CH2)NC(CH3)NCH(CH3)CH3)(iPr-amd) has no result, as its calculation crashed, or ran out of time or memory. So no path was sought.", "run_times": ["search over shapes, conformers and spins, with the learned potential OrbMol-v2, 2 runs (54 to 55 atoms): 738 to 891 s each on 16 vCPUs (AMD EPYC, Intel Xeon).", "a molecule's relaxations in PySCF, with no result as it passed its time limit, 2 runs: 60,004 s each on 32 vCPUs (AMD EPYC).", "ωB97X-D3(BJ) relaxations and vibrations, and single points in four functionals, in PySCF (55 atoms): 43,098 s on 60 vCPUs (AMD EPYC).", "search over shapes, conformers and spins, with the learned potential OrbMol-v2, 2 runs (2 to 3 atoms): 9 to 13 s each on 4 vCPUs (Intel Xeon).", "ωB97X-D3(BJ) relaxations and vibrations, and single points in four functionals, in PySCF, 2 runs (2 to 3 atoms): 7 to 18 s each on 4 vCPUs (AMD EPYC).", "a molecule's relaxations in PySCF, with no result as it passed its time limit: 60,004 s on 60 vCPUs (AMD EPYC)."]}